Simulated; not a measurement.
{"material": "Pm-3m Pd₃Sn(100) on F-43m GaSb(100)", "family": "metals on semiconductors and insulators", "design": {"substrate": "GaSb", "film": "Pd3Sn", "fit": 1}, "method": "One abrupt interface between two stoichiometric slabs in vacuum, at 0 K, with the film strained to the substrate. Indices are on the axes of each space group's standard setting. Each crystal was relaxed beforehand in r²SCAN+rVV10 in VASP. The learned potential PET-MAD ranked its faces and endings, and with D3 chose the arrangement, and but for magnetic metals and some other magnets set the film's thinning and inner displacements and each slab's far face, which DFT holds as they are. r²SCAN+rVV10 in our DFT code (PAW, 480 eV, dipole correction) relaxed up to 6 Å on each side of the interface, and the same atoms of each slab alone, for up to three pairs of endings. The values are those of the pair with the highest work of separation less the cost of its two cuts, which is the potential's less what the bare slabs gain in DFT. That pair's bare substrate is then looked up in a table, made once beforehand, of the slabs that this library's calculations relaxed for the same cut of that face. The lowest in the same cell and on the same k-mesh is taken, unless one on another mesh, or in a smaller cell that tiles this one, is clearly lower. Any with more paired anions is passed over. The table's slab is run as it stands, in this cell and on this k-mesh, and here it's 0.21 J/m² lower than the search's own. So the work of separation, the substrate's bare levels and the dipole are that slab's. The bare film is the search's own, and may not be its lowest. The field that carries the joined cell's band edges to the interface is still fitted with the search's own slab. Band edges are those of the unstrained bulk crystals in HSE06, plus any spin–orbit shift, lined up by the atoms' potentials in each slab's middle, and followed to the interface along any field there. The spin–orbit shifts of GaSb are from r²SCAN in VASP.", "check_against_measurements": {"summary": "The barriers were compared with published measurements on 249 pairs, whatever face was measured and with a pair's two barriers related by its measured gap, and were 0.45 eV off for electrons and 0.53 for holes (root mean square), with the largest misses on wide gaps. Their differences between two substrates under one metal beat predicting none, though for electrons only narrowly without the gaps of over 5 eV, but those between two metals on one substrate didn't: they were 0.44 eV off against 0.38, though 70% of those measured at 0.2 eV or more had the right sign. The works were compared with those of 62 pairs, mostly from liquid drops on ceramics or glass and then raised by 28% (the median by which the solid metals' calculated surface energies exceed their liquids' measured surface tensions), and were 0.76 J/m² too high on average, most of all on nitrides, SiC and diamond, and their differences were worse than predicting none (1.04 against 0.54 J/m²). The dipole is unchecked. Where two metals' barriers were calculated to differ by 0.65 eV or more, the measured difference was typically a third of that, so a ranking of metals is the calculation's, and may not hold in real contacts. The 25 electron barriers that were calculated at 0.6 eV or less, with 1.5 eV or more for holes, were 0.5 eV too low on average. About a fifth of the library was added after this comparison: most of its magnets, ordered alloys and semimetals, every crystal of over 24 atoms, and those with Pr, Nd or a noble gas. Eleven electron barriers with those metals, seven of them Cr's, were then 0.77 eV off, or 0.43 without Cr on BN, which was 2.2 eV too low. Three more were stopped unfinished.", "properties": {"electron barrier": {"bar": "missed, with an error in a change of substrate of 0.63 eV, against a bar of 0.40 and 1.31 for predicting no change", "least_change_taken_as_resolved": "0.65 eV"}, "hole barrier": {"bar": "missed, with an error in a change of substrate of 0.80 eV, against a bar of 0.40 and 1.71 for predicting no change", "least_change_taken_as_resolved": "0.8 eV"}}, "failed": {"a barrier's change between two metals on one substrate": "an error of 0.44 eV, against a bar of 0.40 and 0.38 for predicting no change", "work of separation": "an error in a change of 1.04 J/m², against a bar of 0.45 and 0.54 for predicting no change"}}, "known_limit": "Against measurements of liquid metals on crystals with a gap, this method's works of separation did worse than predicting no change. They are those of ideal, clean faces, and can be many times the measured ones, above all on diamond, SiC and nitrides. Our DFT code often warns that a k-mesh, which is shifted off Γ, lacks the crystal's symmetry. For 107 bulk crystals with that warning, the HSE06 gaps were within 0.1 eV of VASP's. Its effect on the slabs is untested.", "warnings": ["Nothing tests how far the two crystals would react in time, or whether this interface could be grown. Other faces, endings or oxygen contents can give very different values."], "caution": "Some of these results are doubtful; see the notes after them.", "substrate": {"formula": "GaSb", "space_group": "F-43m", "lattice_lengths_A": [6.11, 6.11, 6.11], "face": "(100)", "cells_in_the_ending": 2, "outer_planes_before_relaxing": "Sb, Ga₂ at 1.5 Å", "on_the_relaxed_bare_face": "each element's outermost atom lies at a depth of 0.0 Å for Sb and 0.8 Å for Ga", "hse06_gap_eV": 0.61, "r2scan_rvv10_gap_without_spin_orbit_coupling_eV": 0.49, "spin_orbit_coupling_included": true, "bare_ionisation_energy_eV": 4.49, "bare_electron_affinity_eV": 3.87}, "film": {"formula": "Pd3Sn", "space_group": "Pm-3m", "lattice_lengths_A": [3.993, 3.993, 3.993], "face": "(100)", "cells_in_the_ending": 1, "outer_planes_before_relaxing": "Pd₂, PdSn at 2.0 Å", "on_the_relaxed_bare_face": "each element's outermost atom lies at a depth of 0.0 Å for Pd and 2.0 Å for Sn", "note": "The lattice lengths are the unstrained crystal's, and the bare levels the strained film's.", "bare_work_function_eV": 4.99}, "fit": "5 cells of Pd₃Sn(100) on 4 of GaSb(100), with [02-1] along [01-1], in 74.7 Å² and 124 atoms; the film is strained by −3.2% and −3.2% in the plane and +3.6% along its normal", "values": {"electron_barrier_eV": 0.71, "hole_barrier_eV": -0.1, "work_of_separation_J_per_m2": null, "shortest_distance_across_A": 2.42, "interface_dipole_eV": 0.41}, "standard_errors": {"electron_barrier_eV": 0.16, "hole_barrier_eV": 0.16, "work_of_separation_J_per_m2": null, "shortest_distance_across_A": 0.02, "interface_dipole_eV": 0.22}, "definitions": {"electron_barrier_eV": "The substrate's conduction edge less the Fermi level.", "hole_barrier_eV": "The Fermi level less the substrate's valence edge.", "work_of_separation_J_per_m2": "The energy to part the interface into two relaxed slabs, with the film still strained.", "shortest_distance_across_A": "The shortest distance between an atom of the substrate and one of the film.", "interface_dipole_eV": "How far joining raises the film's levels against the substrate's, from where a common vacuum level puts them.", "standard_errors": "Rough allowances for tied endings or joined cells, a field in a slab, charge in r²SCAN's bands or a semimetal's gap on the k-mesh. They aren't statistical, and leave out the method's own error."}, "search": ["GaSb(100) is made neutral by a partly filled outer plane, and ends, before relaxing and in 2 cells of its face, in Sb, Ga₂ at 1.5 Å", "Pd₃Sn ends, before relaxing and in one cell of its face, in Pd₂, PdSn at 2.0 Å"], "other_endings": null, "bonding": "shortest distance across 2.42 Å (Pd–Ga, the film's atom first); contacts within 1.17 times their covalent radii and 0.7 Å of both atoms' shortest: Pd–Ga 16.1 per nm² at 2.42–2.65 Å, Pd–Sb 10.7 per nm² at 2.61–2.69 Å", "structure": {"cell_A": [[0.0, 8.64, 0.0], [-8.64, 0.0, 0.0], [0.0, 0.0, 50.4]], "symbols": "Sb Ga Ga Sb Sb Ga Ga Sb Sb Ga Ga Sb Sb Ga Ga Sb Sb Ga Ga Sb Sb Ga Ga Sb Sb Ga Ga Sb Sb Ga Ga Sb Sb Ga Ga Sb Sb Ga Ga Sb Sb Ga Ga Sb Sb Ga Ga Sb Sb Ga Ga Sb Sb Ga Ga Sb Sb Ga Ga Sb Sb Ga Ga Sb Pd Sn Pd Pd Pd Sn Pd Pd Pd Sn Pd Pd Pd Sn Pd Pd Pd Sn Pd Pd Pd Sn Pd Pd Pd Sn Pd Pd Pd Sn Pd Pd Pd Sn Pd Pd Pd Sn Pd Pd Pd Sn Pd Pd Pd Sn Pd Pd Pd Sn Pd Pd Pd Sn Pd Pd Pd Sn Pd Pd", "substrate_atoms": 64, "positions_from_the_learned_potential_A": [[-6.57, 4.32, 7.37], [-2.16, 7.05, 9.36], [-2.15, 1.58, 9.36], [-8.64, 2.16, 10.78], [-8.64, 6.49, 10.78], [-8.62, 0.0, 12.33], [-0.02, 4.33, 12.32], [-6.48, 4.32, 13.86], [-2.16, 4.32, 13.86], [-6.48, 2.16, 15.39], [-6.48, 6.48, 15.39], [-0.0, 2.16, 16.92], [-0.0, 6.48, 16.92], [-4.32, 4.32, 18.44], [0.0, 4.32, 18.44], [-6.48, 4.32, 19.97], [-2.16, 4.32, 19.97], [-6.48, 2.16, 21.5], [-2.16, 2.16, 21.5], [0.0, 2.16, 23.03], [-0.0, 6.48, 23.03], [-4.32, 4.32, 24.55], [0.0, 4.32, 24.55], [-6.48, 4.32, 26.08], [-2.16, 4.32, 26.08], [-2.05, 6.45, 27.6], [-2.26, 2.19, 27.6], [-0.04, 1.95, 29.06], [-0.0, 6.19, 29.27], [-0.79, 8.39, 30.59], [-8.03, 3.54, 31.08], [-2.21, 4.33, 30.8], [-2.25, 0.0, 7.37], [-6.48, 2.73, 9.36], [-6.47, 5.9, 9.36], [-4.32, 6.48, 10.78], [-4.32, 2.17, 10.78], [-4.3, 4.32, 12.33], [-4.34, 0.01, 12.32], [-2.16, 0.0, 13.86], [-6.48, 0.0, 13.86], [-2.16, 6.48, 15.39], [-2.16, 2.16, 15.39], [-4.32, 6.48, 16.92], [-4.32, 2.16, 16.92], [0.0, 0.0, 18.44], [-4.32, 0.0, 18.44], [-2.16, 8.64, 19.97], [-6.48, 0.0, 19.97], [-2.16, 6.48, 21.5], [-6.48, 6.48, 21.5], [-4.32, 6.48, 23.03], [-4.32, 2.16, 23.03], [0.0, 0.0, 24.55], [-4.32, 0.0, 24.55], [-2.16, 0.0, 26.08], [-6.48, 0.0, 26.08], [-6.43, 2.14, 27.63], [-6.54, 6.5, 27.62], [-4.29, 6.69, 29.04], [-4.31, 2.44, 29.26], [-4.97, 5.24, 31.13], [-3.57, 0.22, 30.58], [-6.51, 0.06, 30.99], [-3.04, 1.8, 43.03], [-5.63, 2.66, 42.99], [-3.9, 3.53, 40.98], [-4.77, 0.93, 40.98], [-3.04, 1.8, 38.92], [-5.63, 2.66, 38.9], [-3.9, 3.52, 36.85], [-4.76, 0.94, 36.86], [-3.02, 1.78, 34.8], [-5.63, 2.66, 34.81], [-3.92, 3.48, 32.68], [-4.73, 0.92, 32.75], [-8.22, 3.52, 43.03], [-2.17, 4.39, 42.99], [-0.45, 5.25, 40.98], [-1.31, 2.66, 40.98], [-8.23, 3.52, 38.92], [-2.18, 4.39, 38.9], [-0.46, 5.25, 36.85], [-1.32, 2.67, 36.86], [-8.25, 3.53, 34.83], [-2.18, 4.39, 34.7], [-0.45, 5.29, 32.65], [-1.31, 2.65, 32.67], [-1.31, 6.98, 43.03], [-3.9, 7.84, 42.99], [-2.18, 0.07, 40.98], [-3.04, 6.12, 40.98], [-1.32, 6.98, 38.92], [-3.91, 7.84, 38.9], [-2.18, 0.07, 36.86], [-3.04, 6.11, 36.86], [-1.34, 6.98, 34.8], [-3.9, 7.85, 34.77], [-2.18, 0.06, 32.61], [-3.04, 6.12, 32.65], [-6.49, 0.07, 43.03], [-0.45, 0.93, 42.99], [-7.36, 1.8, 40.98], [-8.22, 7.85, 40.98], [-6.5, 0.07, 38.92], [-0.45, 0.93, 38.9], [-7.37, 1.8, 36.87], [-8.23, 7.84, 36.86], [-6.49, 0.07, 34.87], [-0.46, 0.92, 34.78], [-7.34, 1.8, 32.8], [-8.26, 7.85, 32.78], [-4.77, 5.25, 43.03], [-7.36, 6.12, 42.99], [-5.63, 6.98, 40.98], [-6.5, 4.39, 40.98], [-4.77, 5.25, 38.92], [-7.36, 6.12, 38.9], [-5.63, 6.98, 36.87], [-6.5, 4.39, 36.86], [-4.76, 5.25, 34.83], [-7.37, 6.11, 34.8], [-5.65, 6.98, 32.81], [-6.51, 4.38, 32.78]], "relaxed_positions_A": [[-6.57, 4.32, 7.37], [-2.16, 7.05, 9.36], [-2.15, 1.58, 9.36], [-8.64, 2.16, 10.78], [-8.64, 6.49, 10.78], [-8.62, 0.0, 12.33], [-0.02, 4.33, 12.32], [-6.48, 4.32, 13.86], [-2.16, 4.32, 13.86], [-6.48, 2.16, 15.39], [-6.48, 6.48, 15.39], [0.0, 2.16, 16.92], [0.0, 6.48, 16.92], [-4.32, 4.32, 18.44], [0.0, 4.32, 18.44], [-6.48, 4.32, 19.97], [-2.16, 4.32, 19.97], [-6.48, 2.16, 21.5], [-2.16, 2.16, 21.5], [0.0, 2.16, 23.03], [0.0, 6.48, 23.03], [-4.32, 4.32, 24.55], [0.0, 4.32, 24.55], [-6.48, 4.32, 26.08], [-2.16, 4.32, 26.08], [-2.07, 6.44, 27.6], [-2.24, 2.19, 27.58], [-0.05, 1.94, 29.08], [-0.0, 6.16, 29.25], [-0.72, 8.36, 30.64], [-8.04, 3.53, 31.14], [-2.22, 4.33, 30.93], [-2.25, 0.0, 7.37], [-6.48, 2.73, 9.36], [-6.47, 5.9, 9.36], [-4.32, 6.48, 10.78], [-4.32, 2.17, 10.78], [-4.3, 4.32, 12.33], [-4.34, 0.01, 12.32], [-2.16, 0.0, 13.86], [-6.48, 0.0, 13.86], [-2.16, 6.48, 15.39], [-2.16, 2.16, 15.39], [-4.32, 6.48, 16.92], [-4.32, 2.16, 16.92], [0.0, 0.0, 18.44], [-4.32, 0.0, 18.44], [-2.16, 8.64, 19.97], [-6.48, 0.0, 19.97], [-2.16, 6.48, 21.5], [-6.48, 6.48, 21.5], [-4.32, 6.48, 23.03], [-4.32, 2.16, 23.03], [0.0, 0.0, 24.55], [-4.32, 0.0, 24.55], [-2.16, 0.0, 26.08], [-6.48, 0.0, 26.08], [-6.44, 2.14, 27.63], [-6.53, 6.5, 27.63], [-4.28, 6.73, 29.06], [-4.3, 2.49, 29.22], [-4.98, 5.27, 31.18], [-3.63, 0.3, 30.63], [-6.5, 0.05, 31.13], [-3.04, 1.8, 43.1], [-5.63, 2.66, 43.06], [-3.91, 3.52, 41.05], [-4.77, 0.93, 41.05], [-3.05, 1.8, 38.99], [-5.64, 2.66, 38.96], [-3.9, 3.53, 36.92], [-4.76, 0.93, 36.93], [-3.01, 1.81, 34.86], [-5.63, 2.66, 34.88], [-3.93, 3.48, 32.76], [-4.73, 0.92, 32.86], [-8.22, 3.52, 43.1], [-2.18, 4.39, 43.06], [-0.45, 5.25, 41.05], [-1.31, 2.66, 41.05], [-8.23, 3.52, 38.99], [-2.18, 4.39, 38.96], [-0.46, 5.25, 36.93], [-1.32, 2.66, 36.93], [-8.27, 3.53, 34.88], [-2.18, 4.39, 34.78], [-0.45, 5.3, 32.71], [-1.31, 2.63, 32.74], [-1.31, 6.98, 43.1], [-3.9, 7.84, 43.06], [-2.18, 0.07, 41.05], [-3.04, 6.12, 41.05], [-1.32, 6.98, 38.99], [-3.91, 7.84, 38.96], [-2.18, 0.07, 36.92], [-3.04, 6.11, 36.93], [-1.35, 6.96, 34.86], [-3.88, 7.86, 34.85], [-2.18, 0.06, 32.6], [-3.05, 6.13, 32.73], [-6.5, 0.07, 43.1], [-0.45, 0.93, 43.06], [-7.36, 1.8, 41.05], [-8.23, 7.85, 41.05], [-6.5, 0.07, 38.99], [-0.45, 0.93, 38.96], [-7.37, 1.81, 36.93], [-8.24, 7.84, 36.93], [-6.5, 0.07, 34.95], [-0.47, 0.91, 34.85], [-7.35, 1.81, 32.87], [-8.26, 7.84, 32.88], [-4.77, 5.25, 43.1], [-7.36, 6.12, 43.06], [-5.63, 6.98, 41.05], [-6.5, 4.39, 41.05], [-4.77, 5.25, 38.99], [-7.36, 6.12, 38.96], [-5.63, 6.97, 36.93], [-6.5, 4.39, 36.91], [-4.74, 5.25, 34.89], [-7.38, 6.1, 34.88], [-5.65, 6.96, 32.9], [-6.52, 4.39, 32.83]], "largest_force_eV_per_A": 0.026}, "notes_on_the_results": {"warnings": ["The slab of GaSb carries a field, by which its levels are put 0.33 eV higher at the interface than in its middle. The values are less sure for that.", "Alone, the slab of GaSb has states deep in its gap, as a face that isn't fully reconstructed does. Its bare levels, the dipole and the work may therefore be far from a real surface's, and so may the line-up where the crystals hardly bond.", "A negative barrier's size isn't reliable, since the edges were corrected after the charge had settled, and the k-mesh misses the band's extremum. It means that there is little or no barrier, and that the other is about the gap.", "The joined cell has rearranged, moving an atom of Sb in GaSb by 1.3 Å, and another search could end elsewhere.", "Alone, the slab of GaSb has rearranged, moving an atom of Ga by 2.5 Å. Its bare levels are that slab's, and the work is measured against it.", "The method joins the film to the table's slab again only where under 0.5 J/m² of work is left, so this joined cell is the search's own, and may not be the lowest. A lower one would have a higher work, and could have another line-up and dipole.", "The comparison with measurements had each search's own bare slabs and joined cell, so it doesn't test a work that is found this way.", "Another pair of endings ties with the first, in this ranking or in the potential's alone, so its values could have come first."], "why_null": "Values of work_of_separation_J_per_m2 and other_endings that aren't known to be sound are left out."}, "run_times": ["structure search with the learned potential PET-MAD and D3 (124 atoms): 242 s on 16 vCPUs (AMD EPYC).", "r²SCAN+rVV10 potentials and edges of a bulk crystal in our DFT code (2 atoms): 4 s on 16 vCPUs (AMD EPYC).", "HSE06 band edges of a bulk crystal in our DFT code (2 atoms): 8 s on 16 vCPUs (AMD EPYC).", "r²SCAN+rVV10 relaxation of a slab in our DFT code, 7 runs (60 to 124 atoms): 37 to 640 s each on 16 vCPUs (AMD EPYC, Intel Xeon).", "r²SCAN+rVV10 single point of a slab in our DFT code, 7 runs (60 to 124 atoms): 63 to 869 s each on 16 vCPUs (AMD EPYC, Intel Xeon).", "r²SCAN+rVV10 single point of the table's slab in our DFT code (64 atoms): 89 s on 16 vCPUs (Intel Xeon).", "HSE06 band edges of GaSb, at listed points and over the zone, in our DFT code (2 atoms): 11 s on 16 vCPUs (AMD EPYC)."]}